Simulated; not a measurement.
{"formula": "CuSbF7", "space_group": "Imma", "property": "magnetic ground state among collinear orders", "method": {"name": "r²SCAN", "program": "dft", "known_error": "On insulators without a U in our tests, it told rightly whether a magnet has a net moment or is an antiferromagnet in 124 of 135, missed measured ordered moments by 0.4 μB on average, and gave an order to 9 of 22 that really have none. Its competing phases and elements may have used one too. Put on one zero, their energies agreed within 0.13 meV per atom in nine of ten, but about one magnetic run in fifty ended in another state."}, "notes": ["The moments are spins alone, and a site's is that within a sphere whose radius is about 0.4 of its atom's shortest bond.", "The values with spin–orbit coupling rest on a further run, with no atom moved and the spins started along c. All the others leave it out."], "caution": "Some of these results are doubtful; see the notes after them.", "structure": {"cell": {"a": 7.037, "b": 11.233, "c": 7.137}, "sites": [["Cu", "4c", 0.25, 0.25, 0.25], ["Sb", "4a", 0, 0, 0], ["F", "4e", 0, 0.25, 0.3262], ["F", "8h", 0, 0.0389, 0.7464], ["F", "16j", 0.1912, 0.1182, 0.0459]], "relaxed_in": "r²SCAN", "starting_structure": "a guess, made by putting other elements into another crystal's structure, and relaxing or resizing it with learned potentials"}, "values": {"magnetic_order": "antiferromagnetic", "kind_of_order_is_decided_in_this_method": true, "net_moment_μB_per_formula_unit": 0.0, "site_moments_μB": {"Cu": [0.75, -0.75]}, "with_spin_orbit": {"sizes_of_spin_moments_μB": {"Cu": 0.75}}, "without_it_on_the_same_k_points": {"sizes_of_spin_moments_μB": {"Cu": 0.75}}, "list_of_orders": [{"order": "spins opposed in all of the Cu–Cu pairs at 3.50 Å, none at 6.67 Å and none at 7.16 Å", "energy_meV_per_magnetic_atom": -34}, {"order": "spins opposed in all of the Cu–Cu pairs at 3.50 Å, half at 6.67 Å and all at 7.16 Å", "energy_meV_per_magnetic_atom": -34}, {"order": "the ground state's order (spins opposed in all of the Cu–Cu pairs at 3.50 Å, all at 6.67 Å and none at 7.16 Å)", "energy_meV_per_magnetic_atom": -34}, {"order": "spins opposed in half of the Cu–Cu pairs at 3.50 Å, half at 6.67 Å and none at 7.16 Å", "energy_meV_per_magnetic_atom": -16.7}, {"order": "parallel spins", "energy_meV_per_magnetic_atom": 0}]}, "ground_state": {"method": "r²SCAN", "program": "dft", "energy_above_hull_meV_per_atom": 0}, "notes_on_the_results": {"notes": ["By their coarse meshes of k-points, the list's energies can be several meV off.", "Spins are opposed in all of the Cu–Cu pairs at 3.52 Å. The spins form alternating (110) layers, 3.0 Å apart. The pairs that F bridges at over 140° are Cu–F–Cu at 3.52 Å (146°), all opposed.", "This is the lowest state found from ten collinear starts. The list's distances and energies, per Cu, are from rougher runs with fewer k-points, on the structure relaxed from parallel spins. With the two compared states relaxed and with the full k-points, this state lies 37 meV per Cu below parallel spins. The order that is lowest in the list has no final run to set against this one, so the pattern of the opposed spins is in doubt. The list leaves out further states, from −16.7 up.", "Without a U, the gap in r²SCAN of a compound with moments on an open d shell can be several times too narrow."]}}